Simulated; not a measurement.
{"formula": "PdSi2", "space_group": "Cmce", "property": "plasma frequency and Fermi velocity", "method": {"name": "r²SCAN", "program": "The DFT code and BoltzTraP2 26.3.1", "known_error": "In our tests on 28 metals, its plasma frequencies missed the measured ones by 13% in the median and were mostly too high, most of all in the magnets Fe and FeSn, at 1.7 and 2.6 times the measured."}, "notes": ["BoltzTraP2 interpolated the bands from 179 irreducible k-points. The sums over the Fermi surface are at 300 K, without spin–orbit coupling. The plasma frequency is Drude's, unscreened. All electrons are taken to have one mean free path λ, which isn't calculated. Correlations that make electrons heavier are left out."], "structure": {"cell": {"a": 11.125, "b": 5.776, "c": 5.762}, "sites": [["Pd", "8d", 0.1207, 0, 0], ["Si", "8e", 0.25, 0.2428, 0.25], ["Si", "8f", 0, 0.1469, 0.3523]], "relaxed_in": "r²SCAN", "starting_structure": "a guess, made by putting other elements into a known structure and scaling its cell"}, "values": {"plasma_frequency_eV": 4.8, "rms_fermi_velocity_1e5_m_per_s": 6.4, "resistivity_times_mean_free_path_1e-16_ohm_m2": 15.6, "lowest_plasma_frequency_eV": 3.67, "highest_plasma_frequency_eV": 5.35, "resistivity_times_mean_free_path_along_best_axis_1e-16_ohm_m2": 13.8, "resistivity_times_mean_free_path_along_worst_axis_1e-16_ohm_m2": 21.0}, "ground_state": {"method": "r²SCAN", "program": "dft", "energy_above_hull_meV_per_atom": 222, "magnetic_order": "none"}, "notes_on_the_results": {"notes": ["The plasma frequency is 5.35 eV along c, 5.19 along b and 3.67 along a, with a root mean square of 4.80.", "The resistivity times λ is 13.8 × 10⁻¹⁶ Ω m² along c, 13.9 along b and 21.0 along a, with a harmonic mean of 15.6."]}, "run_times": {"this_property": ["r²SCAN single point with band energies, 3 runs (12 atoms, 256 k-points): from 8 s (bands at 84 k-points) to 13 s (bands at 320 k-points) on 16 vCPUs (AMD EPYC), summing to 31 s.", "BoltzTraP2, band interpolation and Boltzmann transport, 2 runs (12 atoms, 5 bands): 7 s (179 irreducible k-points) and 9 s (84 irreducible k-points) on 4 vCPUs (Intel Xeon).", "Together these used 9.3 vCPU-minutes."]}}